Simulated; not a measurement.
{"series": "Ti clusters on Ru(0001)", "what_changes": "the number of atoms", "about": "These values are gathered from the members' own records, and the series may have further members that aren't given here. A pair of members is compared in the methods that have both. The methods disagree on it if two put it in opposite orders, each by more than any stated margin, and it's otherwise too close to tell if one is within that margin. Signs are counted likewise. A percentage is null where the mean size is within the margin. Agreement between methods doesn't show that they're right.", "quantities": [{"quantity": "binding of the last atom, against a lone adatom, in eV", "methods_and_checks": ["Slab DFT in our DFT code, on the lowest flat and heaped clusters that a search with learned potentials and DFT found. Each semilocal method relaxed those, and any hybrid's or VASP's values are single points. A positive binding is a gain. One that breaks or much stretches a bond of the slab counts as reacted, and is used only where no other was found, or where most clusters react. A cluster is heaped if an atom sits on top of others, or stands over 1.2 Å above one and clearly further from the slab, so an upright one counts. Any other is called flat, and can be tilted, puckered or even three-dimensional. Either may be a saddle. This method missed our own marks against measurements. In r²SCAN+rVV10, dimers' binding on metals had a median error of 47% (0.09 eV; always guessing the measured median gives 34%), too strong in 6 of 14, with the right sign in 10 of 11 changes over 0.1 eV. Lone atoms' binding, nearly all on metals, had a median error of 26% (0.53 eV; always guessing the measured median gives 15%), too strong in 21 of 26, with the right sign in 48 of 62 changes over 0.1 eV. Whether the flat cluster of six is the lower gave the observed wetting in 50 of 59 pairs, and wrongly said 'wets' in 9 and 'does not wet' in 0, while guessing that metals alone are wetted gets 50. No nitride, silica or passivated face was among these. The search can miss a form's lowest cluster, and the slab, its mesh or a sheet's cell can be too small. A search of twice the effort from another seed, on 25 random pairs whose surface mostly stays intact, ended over 0.1 eV lower for 8 of 129 structures and as much higher for 1 (by at most 1.2 eV, or 11% of that one's binding against free atoms). It found 6 forms that the first hadn't, and missed 3. With a denser mesh (and a metal one layer thicker) or a wider sheet, the binding per atom of 12 clusters of four against free atoms moved by at most 0.09 eV (2%). Heaped less flat moved by at most 0.11 eV (10% of its mean size), but for one case whose new search missed the lowest heap, by 2.0 eV."], "members": [{"member": "2 atoms", "r²SCAN+rVV10": -0.14, "RPBE": -0.1, "PBEsol": -0.13}, {"member": "3 atoms", "r²SCAN+rVV10": -0.02, "RPBE": 0.02, "PBEsol": -0.03}, {"member": "4 atoms", "r²SCAN+rVV10": -0.33, "RPBE": -0.27, "PBEsol": -0.3}, {"member": "5 atoms", "note": "Its own record lists doubts.", "r²SCAN+rVV10": -0.33, "RPBE": -0.28, "PBEsol": -0.32}, {"member": "6 atoms", "note": "Its own record lists doubts.", "r²SCAN+rVV10": -0.43, "RPBE": -0.38, "PBEsol": -0.41}], "agreement": {"margin": 0.05, "all methods": {"on_each_member's_sign": {"agree": 4, "disagree": 0, "too_close_to_tell": 1}, "on_each_pair's_order": {"agree": 9, "disagree": 0, "too_close_to_tell": 1}}, "RPBE against r²SCAN+rVV10": {"on_each_member's_sign": {"agree": 4, "disagree": 0, "too_close_to_tell": 1}, "on_each_pair's_order": {"agree": 9, "disagree": 0, "too_close_to_tell": 1}, "mean_difference": 0.048, "mean_absolute_difference_as_percent_of_the_mean_size": 19.2, "mean_absolute_difference_in_changes_between_members_as_percent_of_their_mean_size": 5.0}, "PBEsol against r²SCAN+rVV10": {"on_each_member's_sign": {"agree": 4, "disagree": 0, "too_close_to_tell": 1}, "on_each_pair's_order": {"agree": 9, "disagree": 0, "too_close_to_tell": 1}, "mean_difference": 0.012, "mean_absolute_difference_as_percent_of_the_mean_size": 6.4, "mean_absolute_difference_in_changes_between_members_as_percent_of_their_mean_size": 8.9}}}, {"quantity": "energy per atom over the bulk metal, in eV", "methods_and_checks": ["Slab DFT in our DFT code, on the lowest flat and heaped clusters that a search with learned potentials and DFT found. Each semilocal method relaxed those, and any hybrid's or VASP's values are single points. A positive binding is a gain. One that breaks or much stretches a bond of the slab counts as reacted, and is used only where no other was found, or where most clusters react. A cluster is heaped if an atom sits on top of others, or stands over 1.2 Å above one and clearly further from the slab, so an upright one counts. Any other is called flat, and can be tilted, puckered or even three-dimensional. Either may be a saddle. This method missed our own marks against measurements. In r²SCAN+rVV10, dimers' binding on metals had a median error of 47% (0.09 eV; always guessing the measured median gives 34%), too strong in 6 of 14, with the right sign in 10 of 11 changes over 0.1 eV. Lone atoms' binding, nearly all on metals, had a median error of 26% (0.53 eV; always guessing the measured median gives 15%), too strong in 21 of 26, with the right sign in 48 of 62 changes over 0.1 eV. Whether the flat cluster of six is the lower gave the observed wetting in 50 of 59 pairs, and wrongly said 'wets' in 9 and 'does not wet' in 0, while guessing that metals alone are wetted gets 50. No nitride, silica or passivated face was among these. The search can miss a form's lowest cluster, and the slab, its mesh or a sheet's cell can be too small. A search of twice the effort from another seed, on 25 random pairs whose surface mostly stays intact, ended over 0.1 eV lower for 8 of 129 structures and as much higher for 1 (by at most 1.2 eV, or 11% of that one's binding against free atoms). It found 6 forms that the first hadn't, and missed 3. With a denser mesh (and a metal one layer thicker) or a wider sheet, the binding per atom of 12 clusters of four against free atoms moved by at most 0.09 eV (2%). Heaped less flat moved by at most 0.11 eV (10% of its mean size), but for one case whose new search missed the lowest heap, by 2.0 eV."], "members": [{"member": "2 atoms", "r²SCAN+rVV10": -0.93, "RPBE": -0.75, "PBEsol": -0.85}, {"member": "3 atoms", "r²SCAN+rVV10": -0.95, "RPBE": -0.77, "PBEsol": -0.86}, {"member": "4 atoms", "r²SCAN+rVV10": -0.88, "RPBE": -0.71, "PBEsol": -0.8}, {"member": "5 atoms", "note": "Its own record lists doubts.", "r²SCAN+rVV10": -0.84, "RPBE": -0.67, "PBEsol": -0.76}, {"member": "6 atoms", "note": "Its own record lists doubts.", "r²SCAN+rVV10": -0.8, "RPBE": -0.63, "PBEsol": -0.72}], "agreement": {"margin": 0.04, "all methods": {"on_each_member's_sign": {"agree": 5, "disagree": 0}, "on_each_pair's_order": {"agree": 6, "disagree": 0, "too_close_to_tell": 4}}, "RPBE against r²SCAN+rVV10": {"on_each_member's_sign": {"agree": 5, "disagree": 0}, "on_each_pair's_order": {"agree": 6, "disagree": 0, "too_close_to_tell": 4}, "mean_difference": 0.174, "mean_absolute_difference_as_percent_of_the_mean_size": 19.8, "mean_absolute_difference_in_changes_between_members_as_percent_of_their_mean_size": 7.7}, "PBEsol against r²SCAN+rVV10": {"on_each_member's_sign": {"agree": 5, "disagree": 0}, "on_each_pair's_order": {"agree": 7, "disagree": 0, "too_close_to_tell": 3}, "mean_difference": 0.082, "mean_absolute_difference_as_percent_of_the_mean_size": 9.3, "mean_absolute_difference_in_changes_between_members_as_percent_of_their_mean_size": 5.1}}}, {"quantity": "heaped less flat, for the whole cluster (positive if flat is lower), in eV", "methods_and_checks": ["Slab DFT in our DFT code, on the lowest flat and heaped clusters that a search with learned potentials and DFT found. Each semilocal method relaxed those, and any hybrid's or VASP's values are single points. A positive binding is a gain. One that breaks or much stretches a bond of the slab counts as reacted, and is used only where no other was found, or where most clusters react. A cluster is heaped if an atom sits on top of others, or stands over 1.2 Å above one and clearly further from the slab, so an upright one counts. Any other is called flat, and can be tilted, puckered or even three-dimensional. Either may be a saddle. This method missed our own marks against measurements. In r²SCAN+rVV10, dimers' binding on metals had a median error of 47% (0.09 eV; always guessing the measured median gives 34%), too strong in 6 of 14, with the right sign in 10 of 11 changes over 0.1 eV. Lone atoms' binding, nearly all on metals, had a median error of 26% (0.53 eV; always guessing the measured median gives 15%), too strong in 21 of 26, with the right sign in 48 of 62 changes over 0.1 eV. Whether the flat cluster of six is the lower gave the observed wetting in 50 of 59 pairs, and wrongly said 'wets' in 9 and 'does not wet' in 0, while guessing that metals alone are wetted gets 50. No nitride, silica or passivated face was among these. The search can miss a form's lowest cluster, and the slab, its mesh or a sheet's cell can be too small. A search of twice the effort from another seed, on 25 random pairs whose surface mostly stays intact, ended over 0.1 eV lower for 8 of 129 structures and as much higher for 1 (by at most 1.2 eV, or 11% of that one's binding against free atoms). It found 6 forms that the first hadn't, and missed 3. With a denser mesh (and a metal one layer thicker) or a wider sheet, the binding per atom of 12 clusters of four against free atoms moved by at most 0.09 eV (2%). Heaped less flat moved by at most 0.11 eV (10% of its mean size), but for one case whose new search missed the lowest heap, by 2.0 eV."], "members": [{"member": "4 atoms", "r²SCAN+rVV10": 3.48, "RPBE": 3.24, "PBEsol": 3.74}, {"member": "5 atoms", "note": "Its own record lists doubts.", "r²SCAN+rVV10": 3.44, "RPBE": 3.21, "PBEsol": 3.69}, {"member": "6 atoms", "note": "Its own record lists doubts.", "r²SCAN+rVV10": 2.7, "RPBE": 2.5, "PBEsol": 2.8}], "agreement": {"margin": 0.05, "all methods": {"on_each_member's_sign": {"agree": 3, "disagree": 0}, "on_each_pair's_order": {"agree": 2, "disagree": 0, "too_close_to_tell": 1}}, "RPBE against r²SCAN+rVV10": {"on_each_member's_sign": {"agree": 3, "disagree": 0}, "on_each_pair's_order": {"agree": 2, "disagree": 0, "too_close_to_tell": 1}, "mean_difference": -0.223, "mean_absolute_difference_as_percent_of_the_mean_size": 7.0, "mean_absolute_difference_in_changes_between_members_as_percent_of_their_mean_size": 5.1}, "PBEsol against r²SCAN+rVV10": {"on_each_member's_sign": {"agree": 3, "disagree": 0}, "on_each_pair's_order": {"agree": 2, "disagree": 0, "too_close_to_tell": 1}, "mean_difference": 0.203, "mean_absolute_difference_as_percent_of_the_mean_size": 6.3, "mean_absolute_difference_in_changes_between_members_as_percent_of_their_mean_size": 20.5}}}]}